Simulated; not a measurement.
{"material": "C2/m TaSb₂(10-1) on Pnma Rb₂ZnCl₄(001)", "family": "metals on semiconductors and insulators", "design": {"substrate": "Rb2ZnCl4", "film": "TaSb2", "fit": 1}, "method": "One abrupt interface between two stoichiometric slabs in vacuum, at 0 K, with the film strained to the substrate. Indices are on the axes of each space group's standard setting. Each crystal was relaxed beforehand in r²SCAN+rVV10 in VASP. The learned potential PET-MAD ranked its faces and endings, and with D3 chose the arrangement, and but for magnetic metals and some other magnets set the film's thinning and inner displacements and each slab's far face, which DFT holds as they are. r²SCAN+rVV10 in our DFT code (PAW, 480 eV, dipole correction) relaxed up to 6 Å on each side of the interface, and the same atoms of each slab alone, for up to three pairs of endings. The values are those of the pair with the highest work of separation less the cost of its two cuts, which is the potential's less what the bare slabs gain in DFT. Band edges are those of the unstrained bulk crystals in HSE06, plus any spin–orbit shift from r²SCAN in VASP, lined up by the atoms' potentials in each slab's middle, and followed to the interface along any field there.", "check_against_measurements": {"summary": "The barriers were compared with published measurements on 249 pairs, whatever face was measured and with a pair's two barriers related by its measured gap, and were 0.45 eV off for electrons and 0.53 for holes (root mean square), with the largest misses on wide gaps. Their differences between two substrates under one metal beat predicting none, though for electrons only narrowly without the gaps of over 5 eV, but those between two metals on one substrate didn't: they were 0.44 eV off against 0.38, though 70% of those measured at 0.2 eV or more had the right sign. The works were compared with those of 62 pairs, mostly from liquid drops on ceramics or glass and then raised by 28% (the median by which the solid metals' calculated surface energies exceed their liquids' measured surface tensions), and were 0.76 J/m² too high on average, most of all on nitrides, SiC and diamond, and their differences were worse than predicting none (1.04 against 0.54 J/m²). The dipole is unchecked. Where two metals' barriers were calculated to differ by 0.65 eV or more, the measured difference was typically a third of that, so a ranking of metals is the calculation's, and may not hold in real contacts. The 25 electron barriers that were calculated at 0.6 eV or less, with 1.5 eV or more for holes, were 0.5 eV too low on average. About a fifth of the library was added after this comparison: most of its magnets, ordered alloys and semimetals, every crystal of over 24 atoms, and those with Pr, Nd or a noble gas. Eleven electron barriers with those metals, seven of them Cr's, were then 0.77 eV off, or 0.43 without Cr on BN, which was 2.2 eV too low. Three more were stopped unfinished.", "properties": {"electron barrier": {"bar": "missed, with an error in a change of substrate of 0.63 eV, against a bar of 0.40 and 1.31 for predicting no change", "least_change_taken_as_resolved": "0.65 eV"}, "hole barrier": {"bar": "missed, with an error in a change of substrate of 0.80 eV, against a bar of 0.40 and 1.71 for predicting no change", "least_change_taken_as_resolved": "0.8 eV"}}, "failed": {"a barrier's change between two metals on one substrate": "an error of 0.44 eV, against a bar of 0.40 and 0.38 for predicting no change", "work of separation": "an error in a change of 1.04 J/m², against a bar of 0.45 and 0.54 for predicting no change"}}, "known_limit": "Against measurements of liquid metals on crystals with a gap, this method's works of separation did worse than predicting no change. They are those of ideal, clean faces, and can be many times the measured ones, above all on diamond, SiC and nitrides.", "warnings": ["Only those faces of Rb₂ZnCl₄ that have small cells were tried, so it may have one of lower energy.", "Nothing tests how far the two crystals would react in time, or whether this interface could be grown. Other faces, endings or oxygen contents can give very different values."], "caution": "Some of these results are doubtful; see the notes after them.", "substrate": {"formula": "Rb2ZnCl4", "space_group": "Pnma", "lattice_lengths_A": [9.216, 7.102, 12.592], "face": "(001)", "cells_in_the_ending": 1, "outer_planes_before_relaxing": "RbCl₂, RbZnCl₂ at 1.2 Å", "on_the_relaxed_bare_face": "each element's outermost atom lies at a depth of 0.0 Å for Rb, 0.2 Å for Cl and 1.1 Å for Zn", "hse06_gap_eV": 5.96, "r2scan_rvv10_gap_without_spin_orbit_coupling_eV": 5.14, "spin_orbit_coupling_included": true, "bare_ionisation_energy_eV": 7.2, "bare_electron_affinity_eV": 1.23}, "film": {"formula": "TaSb2", "space_group": "C2/m", "lattice_lengths_A": [10.245, 3.672, 8.328], "face": "(10-1)", "cells_in_the_ending": 1, "outer_planes_before_relaxing": "Sb, Sb at 0.7 Å, Ta at 1.3 Å, Ta at 1.9 Å", "on_the_relaxed_bare_face": "each element's outermost atom lies at a depth of 0.0 Å for Sb and 1.4 Å for Ta", "note": "The lattice lengths are the unstrained crystal's, and the bare levels the strained film's.", "bare_work_function_eV": 4.84}, "fit": "2 cells of TaSb₂(10-1) on 1 of Rb₂ZnCl₄(001), with [010] along [010], in 65.5 Å² and 78 atoms; the film is strained by −1.6% and −3.3% in the plane and +1.8% along its normal", "values": {"electron_barrier_eV": 3.32, "hole_barrier_eV": 2.64, "work_of_separation_J_per_m2": 0.22, "shortest_distance_across_A": 3.54, "interface_dipole_eV": 0.29}, "standard_errors": {}, "definitions": {"electron_barrier_eV": "The substrate's conduction edge less the Fermi level.", "hole_barrier_eV": "The Fermi level less the substrate's valence edge.", "work_of_separation_J_per_m2": "The energy to part the interface into two relaxed slabs, with the film still strained.", "shortest_distance_across_A": "The shortest distance between an atom of the substrate and one of the film.", "interface_dipole_eV": "How far joining raises the film's levels against the substrate's, from where a common vacuum level puts them."}, "search": ["the learned potential PET-MAD, with D3's dispersion, relaxed 32 placings, and has a work of separation of 0.26 J/m² for this one", "Rb₂ZnCl₄ ends, before relaxing and in one cell of its face, in RbCl₂, RbZnCl₂ at 1.2 Å", "TaSb₂ ends, before relaxing and in one cell of its face, in Sb, Sb at 0.7 Å, Ta at 1.3 Å, Ta at 1.9 Å"], "other_endings": [], "bonding": "shortest distance across 3.54 Å (Sb–Cl, the film's atom first); contacts within 1.17 times their covalent radii and 0.7 Å of both atoms' shortest: Sb–Rb 3.1 per nm² at 4.02–4.05 Å", "structure": {"cell_A": [[7.102, 0.0, 0.0], [0.0, 9.216, 0.0], [0.0, 0.0, 44.8]], "symbols": "Rb Cl Cl Cl Cl Rb Zn Zn Rb Cl Cl Cl Cl Rb Rb Cl Cl Cl Cl Rb Zn Zn Rb Cl Cl Cl Cl Rb Rb Cl Cl Cl Cl Rb Zn Zn Rb Cl Cl Cl Cl Rb Sb Sb Ta Ta Sb Sb Sb Sb Ta Ta Sb Sb Sb Sb Ta Ta Sb Sb Sb Sb Ta Ta Sb Sb Sb Sb Ta Ta Sb Sb Sb Sb Ta Ta Sb Sb", "substrate_atoms": 42, "positions_from_the_learned_potential_A": [[5.35, 4.99, 7.12], [3.61, 7.66, 7.31], [7.06, 7.68, 7.29], [5.32, 1.89, 7.94], [1.76, 4.46, 8.02], [1.78, 1.1, 8.3], [1.77, 6.72, 8.19], [5.32, 2.57, 10.09], [5.33, 8.08, 10.28], [5.31, 4.8, 10.37], [1.76, 7.49, 10.35], [3.53, 1.63, 11.11], [0.02, 1.64, 11.11], [1.78, 4.44, 11.41], [1.78, 9.06, 13.27], [3.51, 6.26, 13.53], [0.04, 6.26, 13.53], [1.78, 2.93, 14.36], [5.33, 0.18, 14.4], [5.33, 3.45, 14.46], [5.33, 7.15, 14.53], [1.78, 2.06, 16.46], [1.78, 5.77, 16.52], [1.78, 9.04, 16.59], [5.33, 6.29, 16.63], [3.59, 2.96, 17.45], [7.06, 2.96, 17.45], [5.33, 0.16, 17.71], [5.34, 4.79, 19.6], [3.58, 7.57, 19.81], [7.08, 7.56, 19.84], [5.33, 1.74, 20.61], [1.79, 4.41, 20.72], [1.79, 1.14, 20.64], [1.79, 6.65, 20.85], [5.35, 2.53, 22.76], [5.34, 8.06, 22.76], [5.34, 4.76, 23.02], [1.8, 7.45, 22.95], [3.5, 1.57, 23.61], [0.1, 1.57, 23.6], [1.82, 4.41, 24.04], [0.06, 5.42, 37.68], [0.06, 1.63, 37.19], [5.39, 3.59, 36.16], [1.83, 6.48, 35.61], [0.06, 8.73, 35.3], [0.06, 4.77, 34.25], [1.84, 2.15, 33.69], [1.84, 7.53, 32.97], [0.06, 0.37, 32.33], [0.06, 3.36, 31.68], [1.84, 5.46, 31.09], [5.39, 1.58, 30.35], [0.06, 8.2, 29.81], [0.06, 4.24, 28.78], [5.39, 6.47, 28.45], [1.83, 0.14, 27.87], [0.05, 2.13, 26.85], [0.06, 7.52, 26.43], [3.61, 5.42, 37.68], [3.61, 1.63, 37.19], [1.84, 3.59, 36.16], [5.39, 6.48, 35.61], [3.61, 8.73, 35.3], [3.61, 4.77, 34.25], [5.39, 2.15, 33.69], [5.39, 7.53, 32.97], [3.61, 0.37, 32.33], [3.61, 3.36, 31.68], [5.39, 5.46, 31.1], [1.83, 1.58, 30.35], [3.61, 8.2, 29.81], [3.62, 4.24, 28.78], [1.84, 6.48, 28.44], [5.38, 0.15, 27.87], [3.63, 2.13, 26.85], [3.61, 7.52, 26.43]], "relaxed_positions_A": [[5.35, 4.99, 7.12], [3.61, 7.66, 7.31], [7.06, 7.68, 7.29], [5.32, 1.89, 7.94], [1.76, 4.46, 8.02], [1.78, 1.1, 8.3], [1.77, 6.72, 8.19], [5.32, 2.57, 10.09], [5.33, 8.08, 10.28], [5.31, 4.8, 10.37], [1.76, 7.49, 10.35], [3.53, 1.63, 11.11], [0.02, 1.64, 11.11], [1.78, 4.44, 11.41], [1.78, 9.06, 13.27], [3.51, 6.26, 13.53], [0.04, 6.26, 13.53], [1.78, 2.93, 14.36], [5.33, 0.18, 14.4], [5.33, 3.45, 14.46], [5.33, 7.15, 14.53], [1.78, 2.06, 16.46], [1.78, 5.77, 16.52], [1.78, 9.04, 16.59], [5.33, 6.29, 16.63], [3.59, 2.96, 17.45], [7.06, 2.96, 17.45], [5.33, 0.16, 17.71], [5.33, 4.77, 19.59], [3.57, 7.54, 19.84], [7.1, 7.54, 19.83], [5.33, 1.72, 20.54], [1.78, 4.38, 20.64], [1.78, 1.14, 20.54], [1.78, 6.62, 20.87], [5.34, 2.42, 22.72], [5.34, 7.99, 22.66], [5.33, 4.66, 23.02], [1.79, 7.29, 23.02], [3.49, 1.41, 23.5], [0.09, 1.41, 23.5], [1.8, 4.19, 23.94], [0.06, 5.52, 37.71], [0.06, 1.73, 37.22], [5.39, 3.69, 36.18], [1.84, 6.58, 35.64], [0.06, 8.83, 35.33], [0.06, 4.87, 34.28], [1.84, 2.25, 33.71], [1.84, 7.63, 33.0], [0.06, 0.47, 32.36], [0.06, 3.46, 31.71], [1.84, 5.55, 31.14], [5.39, 1.65, 30.4], [0.06, 8.25, 29.79], [0.06, 4.29, 28.84], [5.39, 6.48, 28.44], [1.83, 0.22, 27.88], [0.06, 2.18, 26.95], [0.06, 7.6, 26.49], [3.61, 5.52, 37.71], [3.61, 1.73, 37.22], [1.84, 3.69, 36.18], [5.39, 6.58, 35.64], [3.61, 8.83, 35.33], [3.61, 4.87, 34.28], [5.39, 2.25, 33.71], [5.39, 7.63, 33.0], [3.61, 0.47, 32.36], [3.61, 3.46, 31.71], [5.39, 5.55, 31.14], [1.84, 1.65, 30.4], [3.61, 8.26, 29.79], [3.61, 4.29, 28.84], [1.84, 6.48, 28.43], [5.39, 0.22, 27.88], [3.61, 2.18, 26.95], [3.61, 7.6, 26.49]], "largest_force_eV_per_A": 0.079}, "notes_on_the_results": {"warnings": ["TaSb₂ has few states at its Fermi level, which its faces, strain or doping can therefore move, and it's calculated without spin–orbit coupling."]}, "run_times": ["structure search with the learned potential PET-MAD and D3 (78 atoms): 151 s on 16 vCPUs (AMD EPYC).", "r²SCAN+rVV10 potentials and edges of a bulk crystal in our DFT code (28 atoms): 13 s on 16 vCPUs (AMD EPYC).", "HSE06 band edges of a bulk crystal in our DFT code (28 atoms): 16 s on 60 vCPUs (Intel Xeon).", "r²SCAN+rVV10 relaxation of a slab in our DFT code, 3 runs (36 to 78 atoms): 22 to 398 s each on 16 vCPUs (Intel Xeon).", "r²SCAN+rVV10 single point of a slab in our DFT code (78 atoms): 234 s on 60 vCPUs (Intel Xeon).", "r²SCAN+rVV10 single point of a slab in our DFT code, 2 runs (36 to 42 atoms): 96 to 122 s each on 16 vCPUs (Intel Xeon)."]}